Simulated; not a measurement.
{"reaction": "CoCp(CO)2 + Si(OH)4 → Co(OSi(OH)3)(CO)2 + CpH", "site": "Si(OH)4 stands for a silanol, in a model with no Si–H. The surface is silica.", "what": "Exchange. It breaks Co–C and H–O, and makes Co–O and H–C.", "abbreviations": {"CpH": "cyclopentadiene, C5H6", "Cp": "cyclopentadienyl, C5H5"}, "about": "In area-selective deposition, unwanted growth often starts at a few sites or flaws of the surface that should stay bare. This is one first reaction at such a site, of a precursor, a fragment of one, an inhibitor, a co-reactant or a by-product. The second reactant is a small molecule that stands for one site of a surface, and its other groups only cap the bonds that would go on into the solid. It's free in the gas, so it lacks the solid's stiffness, crowding and neighbouring sites, and a cap that bends round and binds can set a value or a trend. Each molecule is taken as a monomer, though some dimerise, as many of Al's do. The entropies and rates are those of two free molecules, so they don't give a chance of sticking to a surface. The reaction was listed by rule, so the same pair may react faster in another way, and its molecules may never have been made. A complex may be held by a cap, and needn't be the lowest. Formulas show which atoms were joined at the start, and no multiple bonds.", "method": {"program": "PySCF 2.15.1, in Gaussian basis sets with density fitting. Elements beyond Kr have scalar-relativistic core potentials, and lighter ones no relativity.", "search": "The learned potential OrbMol-v2 searched each molecule's shapes, conformers and spins. It sought the path from random guesses with the bonds half made, and by drawing the free molecules together, and followed each saddle down on both sides. Isomers of one complex are taken to interconvert freely.", "structures": "The lowest few forms of each molecule and the lowest path's saddles were relaxed in ωB97X-D3(BJ), in def2-TZVP with def2-SVP on C and H. So were that path's intermediates, and the reactants' complex and the deepest one where the potential binds them by over 34 kJ/mol, in one whole spin. That functional also gave the harmonic vibrations (by finite differences), the dipoles, the Mayer bond orders and the Hirshfeld charges, whose free atoms are spherical, spin-restricted Hartree–Fock ones.", "energies": "Single points on those structures in def2-TZVPD, with no counterpoise correction. ωB97M-V is the main method, and each molecule has the spin that is lowest in it. Open shells are unrestricted, and so is a singlet saddle, pair's complex or molecule with a partly filled d shell, where ωB97X-D3(BJ) finds that lower. Those states were tested for stability only in that functional, from which the others start. The d⁰ molecules of Cr, Ru and Os were tested too, unless a doubt says otherwise, but are taken as open shells only where all four functionals prefer that by 8 kJ/mol or more, since exact exchange favours it. Other singlet molecules are restricted and untested. r²SCAN has no exact exchange, and usually puts barriers too low. Spin–orbit coupling is left out, but for the levels of free O, OH and halogen atoms, which are from separate first-order PBE0 runs in our DFT code.", "thermal_terms": "Ideal gases at 1 bar, of rigid rotors with unscaled harmonic vibrations, each in one conformer. The entropy of modes under about 100 cm⁻¹ is damped by Grimme's formula. All the methods share these terms.", "rates": "Transition-state theory from the free reactants over each saddle, with Eckart's tunnelling. That is in series with their meeting, as hard spheres 5 Å across, and with the products' parting, by detailed balance with such a meeting (or for a single product, with its falling apart at kT/h). They're forward rates, in the limit of high pressure, with any complex in a steady state. An error of 10 kJ/mol changes one eightfold at 300 °C. The shared entropies' error can be tenfold too, and isn't in the spread."}, "known_errors": ["Against measurements on small molecules, ωB97M-V missed three of our five marks. Its reaction enthalpies are off by 7 kJ/mol on average (8%) in 27 cases with no transition metal, which passed, and by 20 (24%) in 14 with one, which missed. Its 16 rates of abstraction are off threefold on average, which passed. Its 12 other rates are off twentyfold, and their changes between like cases by 106%, which missed. The worst are its only two of transition metals: Ti(NMe2)4 with NH3 is ten million times too slow, for no known reason, and Fe(CO)4 with H2, which changes spin, 20,000 times too fast. Its 20 activation energies are off by 7 kJ/mol (42%), which missed. In that order CCSD(T), which lacks that Ti case, is off by 6%, 16%, elevenfold, eightfold and 21%. Four more cases have no calculated rate. Nearly all the rates are of silanes and germanes, and none is of Mo, W, Ru, Rh or Ir, nor of an exchange between centres, a silylation, an addition to an oxo or a transfer of O.", "In 47 random cases with a rate, most of them small, a separate search from other random starts gave one over ten times higher in 1 (2%), by 300,000 times, and over ten times lower in 2.", "DFT refines only the potential's lowest saddle for a stage, unless that fails. ", "No site's model was checked against a measurement on a surface. So a small difference between two sites may be chance."], "molecules": {"CoCp(CO)2": {"spin": "singlet", "reacting_bonds": ["Co–C 2.06 Å, order 0.51; summed over that group's 5 donor atoms, 2.08"], "charges_e": ["Co -0.00"], "dipole_D": 2.05, "symmetry_number": 1}, "Si(OH)4": {"spin": "singlet", "reacting_bonds": ["H–O 0.96 Å, order 0.94"], "dipole_D": 0.01, "symmetry_number": 2}, "Co(OSi(OH)3)(CO)2": {"spin": "triplet", "other_spins_over_it_kJ_mol": {"singlet": {"ωB97M-V": 39.2, "PW6B95-D3(BJ)": 32.4, "PBE0-D3(BJ)": 36.2, "r²SCAN-D4": 7.1}}, "reacting_bonds": ["Co–O 1.90 Å, order 0.61"], "charges_e": ["Co +0.20"], "dipole_D": 1.7, "symmetry_number": 1}, "CpH": {"spin": "singlet", "reacting_bonds": ["H–C 1.11 Å, order 0.92"], "dipole_D": 0.49, "symmetry_number": 2}}, "reaction_enthalpy_at_298_K_kJ_mol": {"ωB97M-V": 79.0, "PW6B95-D3(BJ)": 91.5, "PBE0-D3(BJ)": 94.8, "r²SCAN-D4": 134.0, "range": "55.0 kJ/mol, 55% of their mean size", "signs": "agree"}, "of_which_zero_point_kJ_mol": -8.3, "reaction_entropy_at_298_K_J_mol_K": 30.1, "ωB97M-V_reaction_free_energy_at_1_bar_kJ_mol": {"100 °C": 68.4, "200 °C": 66.4, "300 °C": 64.5, "400 °C": 62.7}, "paths": [{"whole_spin": "singlet", "tries": 324, "path": "The lowest found. A lower one may exist.", "stages": [{"saddle_between": "the reactants' complex and the products' complex, by descents on the potential, whose saddle is like this one", "imaginary_mode_cm-1": "1143i", "enthalpy_over_the_free_reactants_at_298_K_kJ_mol": {"ωB97M-V": 139.4, "PW6B95-D3(BJ)": 142.7, "PBE0-D3(BJ)": 131.5, "r²SCAN-D4": 130.3, "range": "12.4 kJ/mol, 9% of their mean size", "signs": "agree"}, "of_which_zero_point_kJ_mol": -11.0, "entropy_at_298_K_J_mol_K": -176.5, "parting": ["Co–C 2.32 Å, order 0.34; summed over that group's 5 donor atoms, 0.67", "H–O 1.31 Å, order 0.30"], "forming": ["Co–O 1.90 Å, order 0.51", "H–C 1.31 Å, order 0.55"], "charge_on_the_first_reactants_atoms_e": 0.13, "structure_Å": "Co 0.00 0.00 0.00; C 1.59 -1.31 2.43; H 1.77 -2.30 2.87; C 1.46 -0.08 3.20; H 1.15 -0.04 4.25; C 1.65 0.99 2.36; H 1.57 2.05 2.63; C 2.01 0.48 1.05; H 2.48 1.09 0.28; C 2.04 -0.92 1.12; H 2.36 -1.60 0.33; C -1.56 0.04 -0.82; O -2.56 0.08 -1.36; C 0.77 0.77 -1.38; O 1.27 1.26 -2.28; O -1.75 1.32 2.53; H -0.83 1.60 2.63; Si -1.94 -0.31 2.38; O -3.45 -0.50 1.77; H -3.86 0.29 1.41; O -1.82 -1.12 3.80; H -2.57 -1.04 4.40; O -0.77 -0.95 1.45; H 0.33 -1.30 2.07"}], "lowest_complexes_found": [{"what": "the reactants' complex", "enthalpy_over_the_free_reactants_at_298_K_kJ_mol": {"ωB97M-V": -28.4, "PW6B95-D3(BJ)": -27.7, "PBE0-D3(BJ)": -28.8, "r²SCAN-D4": -30.7, "range": "3.0 kJ/mol, 10% of their mean size", "signs": "agree"}, "entropy_at_298_K_J_mol_K": -171.6, "parting": ["Co–C 2.05 Å, order 0.54; summed over that group's 5 donor atoms, 2.18", "H–O 0.97 Å, order 0.89"], "forming": ["Co–O 3.36 Å, order 0.02", "H–C 2.72 Å, order 0.03"], "charge_on_the_first_reactants_atoms_e": 0.06}]}, {"whole_spin": "triplet", "tries": 336, "path": "The lowest found. A lower one may exist.", "stages": [{"saddle_between": "the reactants' complex and the products' complex, by descents on the potential, whose saddle is like this one", "imaginary_mode_cm-1": "1084i", "enthalpy_over_the_free_reactants_at_298_K_kJ_mol": {"ωB97M-V": 77.9, "PW6B95-D3(BJ)": 92.0, "PBE0-D3(BJ)": 80.7, "r²SCAN-D4": 115.4, "range": "37.5 kJ/mol, 41% of their mean size", "signs": "agree"}, "of_which_zero_point_kJ_mol": -18.5, "entropy_at_298_K_J_mol_K": -143.9, "parting": ["Co–C 2.21 Å, order 0.34; summed over that group's 5 donor atoms, 0.71", "H–O 1.33 Å, order 0.29"], "forming": ["Co–O 2.03 Å, order 0.38", "H–C 1.31 Å, order 0.57"], "charge_on_the_first_reactants_atoms_e": 0.19, "spin_on_them": 1.96, "structure_Å": "Co 0.00 0.00 0.00; C -1.26 0.48 2.75; H -2.06 0.88 3.37; C 0.16 0.68 3.02; H 0.58 1.55 3.53; C 0.88 -0.33 2.42; H 1.97 -0.43 2.40; C -0.06 -1.26 1.81; H 0.19 -2.22 1.35; C -1.35 -0.80 2.06; H -2.28 -1.29 1.76; C 1.60 0.61 -0.83; O 2.58 0.93 -1.31; C -1.03 -0.54 -1.50; O -1.70 -0.76 -2.39; O 0.21 3.90 1.41; H -0.31 4.46 1.99; Si -0.64 3.21 0.18; O 0.33 3.22 -1.16; H 0.73 4.06 -1.36; O -1.96 4.18 0.00; H -2.71 3.79 -0.46; O -1.06 1.68 0.43; H -1.28 1.22 1.66"}]}], "rates": {"whole_spin": "triplet", "°C": [100, 200, 300, 400], "log10_rate_constant_cm3_per_molecule_and_s": {"ωB97M-V": [-25.0, -22.7, -21.2, -20.1], "PW6B95-D3(BJ)": [-27.2, -24.5, -22.7, -21.4], "PBE0-D3(BJ)": [-25.4, -23.0, -21.4, -20.3], "r²SCAN-D4": [-30.3, -26.9, -24.6, -23.0], "range": [5.3, 4.2, 3.4, 2.9]}, "ωB97M-V_log10_chance_per_collision": [-15.5, -13.2, -11.7, -10.7], "ωB97M-V_limited_at_300_°C_by": "a saddle", "ωB97M-V_tunnelling_factor_at_the_highest_saddle": [1.0, 1.0, 1.0, 1.0]}, "doubts": ["Some of these results are doubtful; see the notes after them."], "notes_on_the_results": {"doubts": ["In the product the new group has bent back and binds the metal again (Co–O 2.26 Å, order 0.17), which lowers its enthalpy and entropy. A surface may not allow that, unless it's by a neighbouring group of the site itself.", "On the potential the singlet saddle's descent towards the reactants stops in a strained form, about 99 kJ/mol over them. The way between the two wasn't sought, so the barrier may be higher.", "The rate is the triplet path's, which the reactants in their lowest spins can reach only by a change of spin. That crossing wasn't calculated, and can make it far slower.", "The singlet path, which the reactants enter with no crossing, gives a log10 rate constant of -28.2 at 300 °C in ωB97M-V, which is what would remain if they never crossed on the way in."]}, "run_times": ["search over shapes, conformers and spins, with the learned potential OrbMol-v2, 4 runs (9 to 15 atoms): 20 to 104 s each on 4 vCPUs (AMD EPYC, Intel Xeon).", "ωB97X-D3(BJ) relaxations and vibrations, and single points in four functionals, in PySCF, 2 runs (9 to 15 atoms): 128 to 2,814 s each on 8 vCPUs (AMD EPYC).", "ωB97X-D3(BJ) relaxations and vibrations, and single points in four functionals, in PySCF (13 atoms): 5,611 s on 16 vCPUs (AMD EPYC).", "ωB97X-D3(BJ) relaxations and vibrations, and single points in four functionals, in PySCF (11 atoms): 154 s on 4 vCPUs (AMD EPYC).", "search for a reaction's path, with the learned potential OrbMol-v2, 6 runs (24 atoms): 783 to 1,403 s each on 16 vCPUs (AMD EPYC, Intel Xeon).", "ωB97X-D3(BJ) saddle search and vibrations, and single points in four functionals, in PySCF, 2 runs (24 atoms): 4,082 to 9,196 s each on 16 vCPUs (AMD EPYC).", "ωB97X-D3(BJ) relaxation of a complex, its vibrations, and single points in four functionals, in PySCF (24 atoms): 3,770 s on 16 vCPUs (AMD EPYC)."]}